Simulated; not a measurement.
{"formula": "La3Pt4Sb4", "space_group": "Immm", "property": "Bader charges", "method": {"name": "r²SCAN, with Bader's analysis of the density", "program": "our DFT code", "known_error": "In our tests on over 100 crystals, our DFT code's and VASP's mean charges of an element differed by 0.01 e in the median, and by about 0.3 e at most, in perchlorates, where our DFT code's match a calculation with all the electrons."}, "notes": ["Sites are numbered by element in the order of the structure's list, and are given only where an element's atoms differ by 0.05 e or more.", "A Bader charge is not an oxidation state: in a salt it's usually smaller, and in an alloy it also counts how the atoms share the space.", "Our own script averages the atoms' charges, and gives any maximum of the density on a bond between two like atoms of a non-metal or metalloid to those atoms.", "Electrons between the atoms, as in an electride, count as an atom's unless the density has a maximum there.", "The values leave out spin–orbit coupling."], "structure": {"cell": {"a": 4.44, "b": 4.661, "c": 26.227}, "sites": [["La", "2a", 0, 0, 0], ["La", "4j", 0.5, 0, 0.3452], ["Pt", "4i", 0, 0, 0.2545], ["Pt", "4j", 0.5, 0, 0.0955], ["Sb", "4i", 0, 0, 0.4453], ["Sb", "4j", 0.5, 0, 0.1951]], "relaxed_in": "r²SCAN", "starting_structure": "a guess, made by putting other elements into a known structure and scaling its cell"}, "values": {"mean_charges_e": {"La": 1.64, "Pt": -1.13, "Sb": -0.1}, "charges_of_unlike_sites_e": {"Pt1": -0.97, "Pt2": -1.3, "Sb1": -0.4, "Sb2": 0.2}, "mean_basin_volumes_Å3": {"La": 22.8, "Pt": 25.6, "Sb": 25.1}}, "ground_state": {"method": "r²SCAN", "program": "our DFT code", "energy_above_hull_meV_per_atom": 77, "magnetic_order": "none"}, "run_times": {"this_property": ["Our DFT code, r²SCAN single point with Bader charges (11 atoms, 432 k-points): 28 s on 16 vCPUs (Intel Xeon)."]}}